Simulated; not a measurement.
{"formula": "BaHfCl6", "space_group": "C2/c", "property": "Bader charges", "method": {"name": "r²SCAN+rVV10, with Bader's analysis of the density", "program": "our DFT code", "known_error": "In our tests on over 100 crystals, our DFT code's and VASP's mean charges of an element differed by 0.01 e in the median, and by about 0.3 e at most, in perchlorates, where our DFT code's match a calculation with all the electrons."}, "notes": ["A Bader charge is not an oxidation state: in a salt it's usually smaller, and in an alloy it also counts how the atoms share the space.", "Our own script averages the atoms' charges, and gives any maximum of the density on a bond between two like atoms of a non-metal or metalloid to those atoms.", "The values leave out spin–orbit coupling.", "The remaining notes are on the crystal's structure and ground state.", "The gap of a halide in r²SCAN+rVV10 is typically 25 to 35% too narrow, by our tests."], "structure": {"cell": {"a": 9.969, "b": 8.488, "c": 10.71, "beta": 92.08}, "sites": [["Ba", "4e", 0, 0.5247, 0.25], ["Hf", "4c", 0.25, 0.25, 0], ["Cl", "8f", 0.028, 0.1754, 0.9199], ["Cl", "8f", 0.1836, 0.2149, 0.2176], ["Cl", "8f", 0.18, 0.4723, 0.5015]], "relaxed_in": "r²SCAN+rVV10", "starting_structure": "a guess, made by putting other elements into another crystal's structure, and relaxing or resizing it with learned potentials"}, "values": {"mean_charges_e": {"Ba": 1.63, "Hf": 2.49, "Cl": -0.69}, "mean_basin_volumes_Å3": {"Ba": 25.9, "Hf": 11.3, "Cl": 31.5}}, "ground_state": {"method": "r²SCAN+rVV10", "program": "our DFT code", "energy_above_hull_meV_per_atom": 0, "magnetic_order": "none"}, "run_times": {"this_property": ["Our DFT code, r²SCAN+rVV10 single point with Bader charges (16 atoms, 96 k-points): 28 s on 16 vCPUs (Intel Xeon)."]}}